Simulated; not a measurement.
{"formula": "BaLa5Zn6", "space_group": "Cmmm", "property": "magnetic ground state among collinear orders", "method": {"name": "r²SCAN", "program": "dft", "known_error": "On metals with no moment on V to Ni or in an f shell in our tests, it told rightly whether a magnet has a net moment or is an antiferromagnet in 4 of 7, gave moments to 7 of 18 that have no magnetic order, and made weak magnets' moments several times too large. Its competing phases and elements may have used any of our builds. Put on one zero, their energies agreed within 0.13 meV per atom in nine of ten, but about one magnetic run in fifty ended in another state."}, "notes": ["The moments are spins alone, and a site's is that within a sphere whose radius is about 0.4 of its atom's shortest bond.", "A label such as La1 counts that element's sites, in the structure's order.", "The polarisation is averaged over about 0.1 eV."], "caution": "Some of these results are doubtful; see the notes after them.", "structure": {"cell": {"a": 5.364, "b": 16.167, "c": 7.578}, "sites": [["Ba", "2a", 0, 0, 0], ["La", "2d", 0, 0, 0.5], ["La", "4i", 0, 0.336, 0], ["La", "4j", 0, 0.3347, 0.5], ["Zn", "4l", 0, 0.5, 0.2703], ["Zn", "8n", 0, 0.1751, 0.2538]], "relaxed_in": "r²SCAN", "starting_structure": "a guess, made by putting other elements into a known structure and scaling its cell"}, "values": {"magnetic_order": "ferromagnetic", "kind_of_order_is_decided_in_this_method": false, "net_moment_μB_per_formula_unit": 0.24, "magnetisation_T": 0.009, "site_moments_μB": {"La1": 0.07, "La3": 0.05}, "spin_polarisation_at_fermi_level_percent": 5, "list_of_orders": [{"order": "parallel spins", "energy_meV_per_magnetic_atom": 0}, {"order": "no moments", "energy_meV_per_magnetic_atom": 1.3}]}, "ground_state": {"method": "r²SCAN", "program": "dft", "energy_above_hull_meV_per_atom": 41}, "notes_on_the_results": {"notes": ["By their coarse meshes of k-points, the list's energies can be several meV off.", "The magnetic order is undecided, since the lowest states are too close to rank with confidence. The values are for one of them. DFT often gives a metal weak moments that the real one lacks, so this one's may not be real.", "This is the lowest state found from seven collinear starts. The list's distances and energies, per magnetic atom, are from rougher runs with fewer k-points, on the structure relaxed from parallel spins. With the full k-points, and relaxed only where that promised a gain, the best other state lies 1.3 meV per magnetic atom higher. The atoms that count as magnetic here are 3/5 of the La."]}}